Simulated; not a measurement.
{"formula": "CuAu2F8", "space_group": "P2_1/c", "property": "magnetic ground state among collinear orders", "method": {"name": "r²SCAN", "program": "dft", "known_error": "On insulators without a U in our tests, it told rightly whether a magnet has a net moment or is an antiferromagnet in 124 of 135, missed measured ordered moments by 0.4 μB on average, and gave an order to 9 of 22 that really have none. Its competing phases and elements may have used one too. Put on one zero, their energies agreed within 0.13 meV per atom in nine of ten, but about one magnetic run in fifty ended in another state."}, "notes": ["The moments are spins alone, and a site's is that within a sphere whose radius is about 0.4 of its atom's shortest bond.", "A label such as F1 counts that element's sites, in the structure's order.", "The values with spin–orbit coupling rest on a further run, with no atom moved and the spins started along c. All the others leave it out."], "caution": "Some of these results are doubtful; see the notes after them.", "structure": {"cell": {"a": 5.31, "b": 10.902, "c": 7.626, "beta": 136.75}, "sites": [["Cu", "2a", 0, 0, 0], ["Au", "4e", 0.2328, 0.1828, 0.7615], ["F", "4e", 0.082, 0.0273, 0.7944], ["F", "4e", 0.0829, 0.726, 0.2478], ["F", "4e", 0.3722, 0.1626, 0.2281], ["F", "4e", 0.4506, 0.5909, 0.7426]], "relaxed_in": "r²SCAN", "starting_structure": "a guess, made by putting other elements into another crystal's structure, and relaxing or resizing it with learned potentials"}, "values": {"magnetic_order": "ferromagnetic", "kind_of_order_is_decided_in_this_method": true, "net_moment_μB_per_formula_unit": 1.0, "magnetisation_T": 0.077, "site_moments_μB": {"Cu": 0.77, "F1": 0.05, "F4": 0.05}, "with_spin_orbit": {"sizes_of_spin_moments_μB": {"Cu": 0.77}, "net_spin_moment_μB_per_formula_unit": 1.0}, "without_it_on_the_same_k_points": {"sizes_of_spin_moments_μB": {"Cu": 0.77}, "net_spin_moment_μB_per_formula_unit": 1.0}, "list_of_orders": [{"order": "parallel spins", "energy_meV_per_magnetic_atom": 0}, {"order": "spins opposed in all of the Cu–Cu pairs at 5.23 Å, none at 5.31 Å and half at 6.55 Å", "energy_meV_per_magnetic_atom": 0.5}, {"order": "spins opposed in none of the Cu–Cu pairs at 5.23 Å, none at 5.31 Å and half at 6.55 Å", "energy_meV_per_magnetic_atom": 0.5}, {"order": "spins opposed in all of the Cu–Cu pairs at 5.23 Å, all at 5.31 Å and all at 6.55 Å", "energy_meV_per_magnetic_atom": 0.6}]}, "ground_state": {"method": "r²SCAN", "program": "dft", "energy_above_hull_meV_per_atom": 0}, "notes_on_the_results": {"notes": ["By their coarse meshes of k-points, the list's energies can be several meV off.", "This is the lowest state found from ten collinear starts. The list's distances and energies, per Cu, are from rougher runs with fewer k-points, on the structure relaxed from parallel spins. With the full k-points, and relaxed only where that promised a gain, the best other state lies 0.6 meV per Cu higher. The list leaves out further states, from +1.0 up.", "Without a U, the gap in r²SCAN of a compound with moments on an open d shell can be several times too narrow."]}}